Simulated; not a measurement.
{"title": "B dissolved in RuO₂, between its sites and at its vacancies", "series": ["B in conducting borides, oxides and phosphides, at vacancies", "B in conducting borides, oxides and phosphides, between the sites", "Light impurities in RuO₂, at O vacancies", "Light impurities in RuO₂, at Ru vacancies", "Light impurities in RuO₂, between the sites"], "method": "Plane-wave PAW DFT in VASP 6.6.1, in a neutral periodic cell of the ideal crystal, of fixed size, with no spin–orbit coupling. The supercells have no spin, though PBEsol tested the guest's main structures for a moment. The learned potentials PET-MAD-S 1.6 and PET-OMat-S 1.0 proposed structures and shaped the optimiser's steps, and give none of the values. r²SCAN relaxed them with quicker settings: a coarse 2×2×2 k-mesh, a smearing of 0.2 eV, a cutoff of 400 eV, and softer PAW datasets, some with fewer semicore shells. Those also gave the guest's force constants, by central differences with the host held still. Its final energies are single points at 500 eV, with the recommended or harder datasets, on a 5×5×5 mesh in the coarse mesh's density (Harris's energy), extrapolated from a smearing of 0.1 eV to none. For those each structure was given any symmetry that it had within 0.1 Å, and stretched to those datasets' lattice, which was relaxed at 800 eV. r²SCAN+rVV10, PBEsol and RPBE gave single points at those structures on the coarse mesh, stretched to each one's own lattice (for r²SCAN+rVV10 only to first order, by the pressure), and take r²SCAN's correction for the mesh and its force constants. Each relaxed its own gases and elements.", "search": "Each potential relaxed the guest from starts all over the crystal and within 2.8 Å of each vacancy, and shook the lowest forms. Forms with a neighbour of another element in the vacancy, and the guest at that neighbour's site, were also sought. r²SCAN screened the unlike low ones by single points, and relaxed the likeliest. A lower form can be missed, and the guest meets no other defect or guest. Twenty random cases were searched again, harder and from another seed but with the same potentials. They gave no lower interstitial, and one trap that was 0.04 eV lower. ", "definitions": "A solution energy is that of putting one guest atom in the crystal, in the lowest form found, and is positive where that costs energy. It's static unless it has the zero-point energies, of the guest and the gas alone. At a vacancy the guest may take the empty site or lie beside it, and the removed atom joins its own pure element (O₂ gas; hexagonal close-packed Ru), so those energies are lower in a crystal that is poor in that element, and the sites are not for one equilibrium. A binding energy is that gained when an interstitial guest meets a vacancy that is already there. A solubility is the guests per host atom in equilibrium with 1 bar of each named gas, for an ideal gas and guests that don't meet. Above about −2 it only says how far the guest's activity must fall for the solution to be dilute, and any compound that the guest forms with the host would cap it. Values at a temperature count the guest's own harmonic vibrations and its equivalent places, but not the host's vibrations, expansion, melting or changes of phase, which can be worth a decade or two. A relaxation volume is the defect's swelling of the crystal at a fixed shape: the rise in the cell's pressure times its volume, over the bulk modulus for an even scaling of the perfect crystal. A free crystal's can differ much where the crystal is anisotropic or its atoms shift under pressure, and a small one even in sign. The strain energy is roughly what the even swelling would release, and hasn't been taken off.", "known_errors": "We found no sound measurement for this sort of guest and host, so these values are unchecked. In tests, a still finer mesh moved solution and binding energies by up to 0.07 eV (6%) in eight cases, harder datasets at 600 eV by up to 0.04 eV (1%) in six, and a self-consistent density moved five solution energies by up to 0.03 eV (1%). Seventeen metals' vacancies were within 3% of a second program's. The fine mesh's own correction can be 0.6 eV (20 to 60%), so the other methods, which borrow it, aren't wholly independent. The cell's size wasn't tested. Relaxation volumes come from the coarse mesh, and were up to 12% off for five interstitials, and probably about 20% for copper's vacancy, though one doubtful test gave 50%.", "doubts": ["In tests with spin in another program, r²SCAN gave this crystal moments, alone or around a vacancy, which are probably an error of that functional. These runs leave them out."], "host": {"name": "RuO₂", "structure": "rutile", "space_group": "P4_2/mnm (136)", "r²SCAN lattice constants, Å": [4.482, 4.482, 3.11], "r²SCAN bulk modulus, under a uniform stretch with no relaxation, GPa": 290, "supercell": "144 sites, about 13 Å or more from their images", "formation energy, eV per atom": {"r²SCAN": -1.17, "r²SCAN+rVV10": -1.22, "PBEsol": -1.11, "RPBE": -0.84}, "r²SCAN mean Bader charges, e": {"Ru": 1.82, "O": -0.91}}, "forms": {"as an interstitial": {"solution energy, eV": {"from α-rhombohedral B": {"static": {"r²SCAN": -2.07, "r²SCAN+rVV10": -2.01, "PBEsol": -1.54, "RPBE": -1.68}}, "from B₂H₆, leaving H₂": {"static": {"r²SCAN": -1.95, "r²SCAN+rVV10": -1.98, "PBEsol": -1.48, "RPBE": -1.54}, "with zero-point energies": {"r²SCAN": -2.24, "r²SCAN+rVV10": -2.27, "PBEsol": -1.76, "RPBE": -1.82}}}, "agreement": "r²SCAN, r²SCAN+rVV10, PBEsol and RPBE put the static solution energy from α-rhombohedral B from -2.07 to -1.54 eV, a spread of 26% of r²SCAN's value.", "log₁₀ of the solubility in this form": {"under B₂H₆ and H₂": {"100 °C": {"r²SCAN": 33.3, "r²SCAN+rVV10": 33.7, "PBEsol": 26.9, "RPBE": 27.6}, "400 °C": {"r²SCAN": 20.5, "r²SCAN+rVV10": 20.8, "PBEsol": 17.0, "RPBE": 17.4}, "800 °C": {"r²SCAN": 14.7, "r²SCAN+rVV10": 14.9, "PBEsol": 12.5, "RPBE": 12.7}}}, "r²SCAN's lowest form": {"form": "The guest lies 1.8 Å from the nearest site, which is one of O.", "guest's nearest atoms' distances, Å": {"O": [1.49, 1.49, 1.49, 1.49]}, "guest's Bader charge, e": 2.4, "guest's Bader volume, Å³": 1.2, "quanta of the guest's vibrations, meV": [92, 103, 103], "relaxation volume, Å³": 8.1, "strain energy of the fixed cell, eV": 0.04, "atoms around the guest (x y z from it, Å)": "O 1.10 0.68 -0.73; O -1.10 -0.68 -0.73; O -0.68 1.10 0.73; O 0.68 -1.10 0.73; Ru -0.03 2.40 -0.83; Ru 0.03 -2.40 -0.83; Ru -2.40 -0.03 0.83; Ru 2.40 0.03 0.83; O 0.90 -1.47 -2.37; O -0.90 1.47 -2.37; O 1.47 0.90 2.37; O -1.47 -0.90 2.37; Ru 2.22 -0.06 -2.35; Ru -2.22 0.06 -2.35; Ru 0.06 2.22 2.35; Ru -0.06 -2.22 2.35; O -3.12 0.88 -0.77; O 3.12 -0.88 -0.77; O 0.88 3.12 0.77; O -0.88 -3.12 0.77"}}, "at the O vacancy": {"lone vacancy's formation energy, eV": {"r²SCAN": 3.98, "r²SCAN+rVV10": 4.15, "PBEsol": 3.93, "RPBE": 3.19}, "solution energy, with the making of the vacancy, eV": {"from α-rhombohedral B": {"static": {"r²SCAN": 1.79, "r²SCAN+rVV10": 2.0, "PBEsol": 2.21, "RPBE": 1.39}}, "from B₂H₆, leaving H₂": {"static": {"r²SCAN": 1.91, "r²SCAN+rVV10": 2.03, "PBEsol": 2.27, "RPBE": 1.53}, "with zero-point energies": {"r²SCAN": 1.62, "r²SCAN+rVV10": 1.74, "PBEsol": 1.98, "RPBE": 1.25}}}, "binding energy, eV": {"static": {"r²SCAN": 0.12, "r²SCAN+rVV10": 0.15, "PBEsol": 0.18, "RPBE": 0.12}, "with zero-point energies": {"r²SCAN": 0.12, "r²SCAN+rVV10": 0.15, "PBEsol": 0.18, "RPBE": 0.12}}, "agreement": "r²SCAN, r²SCAN+rVV10, PBEsol and RPBE put the static binding energy from 0.12 to 0.18 eV, a spread of 50% of r²SCAN's value.", "log₁₀ of the vacancies per host atom that would trap half of the guests": {"100 °C": {"r²SCAN": -2.4, "r²SCAN+rVV10": -2.7, "PBEsol": -3.3, "RPBE": -2.4}, "400 °C": {"r²SCAN": -1.7, "r²SCAN+rVV10": -1.9, "PBEsol": -2.1, "RPBE": -1.7}, "800 °C": {"r²SCAN": -1.3, "r²SCAN+rVV10": -1.5, "PBEsol": -1.6, "RPBE": -1.3}}, "in r²SCAN": {"form": "The guest lies 1.78 Å from the nearest site, which is one of O. Site with no atom of its own within 0.7 Å: O (2.8 Å from the guest).", "guest's nearest atoms' distances, Å": {"O": [1.48, 1.48, 1.48, 1.49]}, "guest's Bader charge, e": 2.4, "guest's Bader volume, Å³": 1.2, "quanta of the guest's vibrations, meV": [91, 103, 104], "relaxation volume, Å³": 6.0, "strain energy of the fixed cell, eV": 0.02, "atoms around the guest (x y z from it, Å)": "O -0.68 1.10 0.72; O 1.09 0.67 -0.74; O -1.09 -0.69 -0.73; O 0.68 -1.11 0.74; Ru -2.38 -0.04 0.84; Ru 2.40 0.00 0.84; Ru 0.03 -2.42 -0.81; Ru 0.00 2.41 -0.90; O 1.47 0.86 2.38; O 0.91 -1.50 -2.35; O -1.46 -0.92 2.38; Ru 0.07 2.19 2.35; Ru -2.23 0.03 -2.33; Ru 2.23 -0.10 -2.33; Ru -0.07 -2.25 2.37; O 0.90 3.07 0.79; O -3.10 0.87 -0.76; O 3.13 -0.92 -0.74; O -0.88 -3.15 0.79"}}, "at the Ru vacancy": {"lone vacancy's formation energy, eV": {"r²SCAN": 3.8, "r²SCAN+rVV10": 3.97, "PBEsol": 3.07, "RPBE": 2.35}, "solution energy, with the making of the vacancy, eV": {"from α-rhombohedral B": {"static": {"r²SCAN": -1.12, "r²SCAN+rVV10": -1.07, "PBEsol": -1.2, "RPBE": -1.59}}, "from B₂H₆, leaving H₂": {"static": {"r²SCAN": -1.0, "r²SCAN+rVV10": -1.03, "PBEsol": -1.14, "RPBE": -1.45}, "with zero-point energies": {"r²SCAN": -1.28, "r²SCAN+rVV10": -1.31, "PBEsol": -1.42, "RPBE": -1.72}}}, "binding energy, eV": {"static": {"r²SCAN": 2.86, "r²SCAN+rVV10": 3.02, "PBEsol": 2.73, "RPBE": 2.26}, "with zero-point energies": {"r²SCAN": 2.85, "r²SCAN+rVV10": 3.01, "PBEsol": 2.73, "RPBE": 2.25}}, "agreement": "r²SCAN, r²SCAN+rVV10, PBEsol and RPBE put the static binding energy from 2.26 to 3.02 eV, a spread of 27% of r²SCAN's value.", "log₁₀ of the vacancies per host atom that would trap half of the guests": {"100 °C": {"r²SCAN": -39.3, "r²SCAN+rVV10": -41.5, "PBEsol": -37.6, "RPBE": -31.2}, "400 °C": {"r²SCAN": -22.1, "r²SCAN+rVV10": -23.3, "PBEsol": -21.2, "RPBE": -17.6}, "800 °C": {"r²SCAN": -14.1, "r²SCAN+rVV10": -14.9, "PBEsol": -13.6, "RPBE": -11.3}}, "in r²SCAN": {"form": "The guest lies 1.03 Å from the nearest site, which is one of Ru. Site with no atom of its own within 0.7 Å: Ru (1.0 Å from the guest).", "guest's nearest atoms' distances, Å": {"O": [1.38, 1.41, 1.41]}, "guest's Bader charge, e": 2.38, "guest's Bader volume, Å³": 1.6, "quanta of the guest's vibrations, meV": [73, 117, 125], "relaxation volume, Å³": -1.4, "strain energy of the fixed cell, eV": 0.0, "atoms around the guest (x y z from it, Å)": "O 0.33 1.34 0.00; O -0.08 -0.65 1.25; O -0.08 -0.65 -1.25; O 2.18 -1.31 0.00; O -1.99 1.09 1.74; O -1.99 1.09 -1.74; O -2.53 -1.35 0.00; Ru 1.26 -2.18 1.53; Ru 1.26 -2.18 -1.53; Ru 1.23 2.35 1.57; Ru 1.23 2.35 -1.57; O 0.38 -3.07 0.00; O 2.60 0.99 1.55; O 2.60 0.99 -1.55; Ru -1.03 0.16 3.02; Ru -1.03 0.16 -3.02; O 0.37 1.49 3.11; O 0.37 1.49 -3.11; Ru 3.49 0.12 0.00"}}}, "run_times": ["a perfect crystal, relaxed in r²SCAN in VASP, 4 runs (2 to 12 atoms): 171 to 613 s each on 32 vCPUs (AMD EPYC, Intel Xeon).", "a perfect crystal, relaxed in PBEsol in VASP, 3 runs (2 to 12 atoms): 61 to 317 s each on 32 vCPUs (AMD EPYC, Intel Xeon).", "a perfect crystal, relaxed in RPBE in VASP, 3 runs (2 to 12 atoms): 104 to 444 s each on 32 vCPUs (AMD EPYC).", "a perfect crystal, relaxed in r²SCAN+rVV10 in VASP, 3 runs (2 to 12 atoms): 169 to 562 s each on 32 vCPUs (AMD EPYC, Intel Xeon).", "a reference gas, relaxed in r²SCAN in VASP, with its vibrations, 3 runs (2 to 8 atoms): 197 to 926 s each on 16 vCPUs (AMD EPYC).", "a reference gas, relaxed in PBEsol in VASP, with its vibrations, 3 runs (2 to 8 atoms): 195 to 347 s each on 16 vCPUs (AMD EPYC).", "a reference gas, relaxed in RPBE in VASP, with its vibrations, 3 runs (2 to 8 atoms): 90 to 338 s each on 16 vCPUs (AMD EPYC).", "a reference gas, relaxed in r²SCAN+rVV10 in VASP, with its vibrations, 3 runs (2 to 8 atoms): 550 to 2,376 s each on 16 vCPUs (AMD EPYC).", "single points in r²SCAN and r²SCAN+rVV10 in VASP, with Bader charges by critic2, and r²SCAN's levels on the fine mesh, 8 runs (143 to 145 atoms): 7,516 to 25,456 s each on 32 vCPUs (AMD EPYC, Intel Xeon).", "a PBEsol single point in VASP, on the coarse mesh, 8 runs (143 to 145 atoms): 1,091 to 1,897 s each on 16 vCPUs (AMD EPYC, Intel Xeon).", "a RPBE single point in VASP, on the coarse mesh, 8 runs (143 to 145 atoms): 1,338 to 2,507 s each on 16 vCPUs (AMD EPYC, Intel Xeon).", "a search for forms and paths with the learned potential PET-MAD-S 1.6, which only proposes structures (145 atoms): 2,360 s on 8 vCPUs (Intel Xeon).", "a search for forms and paths with the learned potential PET-OMat-S 1.0, which only proposes structures (145 atoms): 2,088 s on 8 vCPUs (AMD EPYC).", "the choice of the next runs, with any further paths from the learned potential PET-MAD-S 1.6, 6 runs: 2 to 4 s each on 4 vCPUs (AMD EPYC, Intel Xeon).", "a r²SCAN single point in VASP, to screen a proposed structure, 47 runs (143 to 145 atoms): 870 to 4,240 s each on 16 vCPUs (AMD EPYC, Intel Xeon).", "a r²SCAN relaxation in VASP, with the guest's force constants, 3 runs (144 to 145 atoms): 3,063 to 4,102 s each on 32 vCPUs (AMD EPYC, Intel Xeon).", "a r²SCAN search for a saddle in VASP, with the guest's force constants and a descent to its ends, 3 runs (145 atoms): 3,150 to 8,587 s each on 32 vCPUs (AMD EPYC).", "PBEsol single points in VASP, with and without spin, 4 runs (144 to 145 atoms): 1,852 to 2,444 s each on 16 vCPUs (AMD EPYC, Intel Xeon).", "a search for single sites' forms with the learned potential PET-MAD-S 1.6, which only proposes structures, 2 runs (143 atoms): 692 to 850 s each on 4 vCPUs (AMD EPYC).", "a search for single sites' forms with the learned potential PET-OMat-S 1.0, which only proposes structures, 2 runs (143 atoms): 473 to 634 s each on 4 vCPUs (AMD EPYC).", "a r²SCAN relaxation in VASP, 2 runs (143 atoms): 1,890 to 4,060 s each on 32 vCPUs (AMD EPYC).", "a search for the guest's forms at a vacancy with the learned potential PET-MAD-S 1.6, which only proposes structures, 4 runs (144 atoms): 176 to 661 s each on 8 vCPUs (AMD EPYC, Intel Xeon).", "a search for the guest's forms at a vacancy with the learned potential PET-OMat-S 1.0, which only proposes structures, 2 runs (144 atoms): 156 to 161 s each on 8 vCPUs (Intel Xeon)."]}